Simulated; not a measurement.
{"title": "Electromigration barriers: the Al vacancy in AuAl", "crystal": {"formula": "AuAl", "structure": "space group P2_1/m", "space group": "P2_1/m (11)", "r²SCAN conventional cell's edges in Å, and its angles": [6.331, 3.42, 6.349, 90.0, 92.222, 90.0]}, "method": "Plane-wave PAW DFT in our DFT code, in a periodic cell of 96 sites, at the perfect crystal's lattice at 0 K, with no spin–orbit coupling or zero-point energy. The learned potential PET-MAD proposed the starting structures, and gives none of the values. Structures and vibrations are r²SCAN's, without spin, with 0.25 eV of Gaussian smearing and k-points about 0.25 Å⁻¹ apart. Energies are single points on an interpolated mesh that is three times as fine, extrapolated from 0.15 eV of smearing to none, each with a search for lower electronic and magnetic states at 0.34 Å⁻¹. PBEsol and RPBE take those structures, scaled to their own volumes of the crystal. The smooth cutoff's middle is 420 eV in r²SCAN and 360 eV in the others. Each energy is corrected to zero pressure, by r²SCAN's stress and bulk modulus. The vibrations of form 2, the saddle of hop 3 and the saddle of hop 4 were run separately, in 20 minutes on an H100, and aren't among its listed runs.", "lab_check": "This method missed its lab check. The main method differed from the measured values of 12 energies of vacancies' formation and migration by 12% on average; 5 elements' activation energies of self-diffusion by 3% on average; 5 elements' diffusion coefficients at high temperatures by a factor of 6.9 on average (all too low); 7 tracers' activation energies in compounds by 27% on average (5 too high); and 4 tracers' diffusion coefficients in compounds by a factor of 110 on average (all too low). Those are in Al, Co, Cu, Mo, MoSi2, Ni2Si, Ni3Al, NiAl, TiAl and W, and we found no firm value for Ru, Rh or Ir. Only the compounds' tracers were outside our limits. Compounds were taken as exactly stoichiometric, though a slight excess of one element can move their energies by more than these misses.", "our_tests": "In r²SCAN, in five or six crystals of high symmetry, cells of over twice the size moved 24 single defects' formation energies by 2% on average (0.13 eV at most), and 10 vacancies' barriers by 2% (0.08 eV). One of those cells' 9 searches for an interstitial missed its lowest form, by 0.2 eV. Denser k-points moved such energies by under 1% on average, and prefactors by up to threefold. A second search, on another potential, repeated 20 of 20 defects' barriers, and VASP's single points differed on 13 by under 1% on average (0.04 eV at most). A search can still miss a lower form or route. ", "about": "As this defect travels it carries 1 Al atom the other way. A migration barrier is the highest saddle of the lowest route found on which the defect advances without end, over the lowest form that has the same atoms, which needn't lie on that route. How much it carries depends on its number too, so the activation energy adds its formation energy, with atoms taken from or given to the bulk. That is an effective energy at 300 °C, with the chemical potentials that the bulk's single defects set at the exact composition. Rates are from classical harmonic transition-state theory, with the forms in equilibrium with each other, and are poor for barriers under about 0.15 eV. All methods use r²SCAN's vibrations of all the free atoms, in which any mode under 0.7 THz counts as that, but for a saddle's unstable one. Diffusion is that of a walk on the listed hops. A hop with no prefactor of its own takes that of r²SCAN's limiting one, and a form with no vibrations of its own takes the entropy of r²SCAN's lowest. The walk's count of parallel paths can be threefold off. The temperatures stand for a working chip, an accelerated test and the hottest step in making its wiring, at zero pressure. The current's force isn't calculated here. Lengths are in Å, volumes in Å³, charges in e and moments in μB. Bader charges are rough, and are left out where the program found their basins unstable.", "search": {"about": "The potential tried hops of near atoms of either element into an empty site, and of two in a chain where one alone fell back. The defect had to stay within about 5 Å across, with at most three further misplaced atoms or empty sites. It sought no saddle over 7 eV. r²SCAN screened the likely hops by single points, and refined the lowest routes by climbing-image elastic bands.", "on the potential": {"forms": 58, "elastic bands": 303}, "in r²SCAN": {"single points": 18, "relaxations": 4, "elastic bands": 6}}, "effective formation energy of its lowest form, eV": {"r²SCAN": 0.79, "PBEsol": 0.91, "RPBE": 0.67, "spread": "0.24 eV, or 31% of their mean size"}, "supercell": [[12.6613, 0.0, 0.0009], [0.4934, 0.0, -12.6877], [6.084, 10.2602, 6.3443]], "perfect crystal, in r²SCAN": {"Al": {"mean Bader charge": 1.92, "mean Bader volume": 7.05}, "Au": {"mean Bader charge": -1.92, "mean Bader volume": 27.25}}, "forms, with energies over each method's lowest": [{"form": 1, "energy, eV": {"r²SCAN": 0.0, "PBEsol": 0.0, "RPBE": 0.0}, "in r²SCAN": {"parts": [{"part": "Al vacancy", "site's multiplicity and symmetry": "2, m", "neighbours": {"Au": "3 at 2.52, 3 at 2.71", "Al": "2 at 2.78"}, "neighbours in the perfect cell": {"Au": "2 at 2.59, 1 at 2.61, 1 at 2.63, 2 at 2.74", "Al": "2 at 2.93"}, "neighbours' mean Bader charges": {"Au": -1.69, "Al": 1.9}}], "structure": {"elements, in order": "Al47Au48", "positions": [[5.8654, 2.5657, -1.1267], [13.386, 0.8902, -5.1737], [2.9362, 0.971, -2.1397], [6.1216, 2.5654, -7.4646], [13.5911, 0.8402, -11.5733], [3.9319, 2.5653, -10.654], [3.1507, 0.9075, -8.346], [12.1814, 2.5653, -1.1464], [7.0229, 0.8645, -5.1863], [10.013, 2.5647, -4.2806], [9.205, 0.8279, -2.0546], [12.5052, 2.5654, -7.488], [7.2554, 0.8439, -11.5523], [10.2645, 2.5651, -10.6421], [9.4883, 0.8618, -8.3852], [12.2009, 6.0008, -1.1434], [7.0228, 4.2657, -5.186], [9.996, 6.022, -4.3124], [9.2044, 4.3017, -2.0551], [12.4716, 5.983, -7.4548], [6.7612, 4.2861, 1.1358], [9.7377, 5.9824, 2.0314], [9.4879, 4.2684, -8.3851], [12.2052, 9.4144, -1.1306], [7.0407, 7.7141, -5.2086], [9.9917, 9.4249, -4.3007], [9.2469, 7.7346, -2.0264], [11.9434, 9.4119, 5.1544], [6.7865, 7.6957, 1.1388], [9.8126, 9.4872, 2.0765], [8.9924, 7.7013, 4.2831], [5.859, 5.9779, -1.1898], [13.3852, 4.24, -5.1734], [16.3898, 5.9038, -4.2668], [2.9365, 4.158, -2.1405], [6.1216, 5.976, -7.4745], [13.0972, 4.2902, 1.1146], [16.0748, 5.9653, 2.0435], [3.1495, 4.2233, -8.3462], [5.8944, 9.4068, -1.1113], [13.3637, 7.6947, -5.2045], [16.3155, 9.408, -4.3119], [15.5695, 7.6885, -2.0602], [5.6239, 9.3893, 5.2002], [13.1243, 7.676, 1.1353], [16.0803, 9.3684, 2.0315], [15.3309, 7.6558, 4.3178], [1.9533, 2.5655, -0.1176], [4.6284, 0.8758, -6.1956], [13.8748, 2.5647, -3.1386], [5.2676, 0.9694, -3.2009], [2.2484, 2.5657, -6.3828], [4.3492, 0.835, 0.1058], [14.2121, 2.5648, -9.5338], [5.5121, 0.8578, -9.5166], [8.2788, 2.5654, -0.1095], [10.9703, 0.8738, -6.218], [7.6533, 2.5643, -3.1496], [11.5619, 0.8094, -3.1955], [8.5559, 2.5647, -6.4569], [10.68, 0.849, 0.1068], [7.8908, 2.565, -9.4925], [11.8425, 0.8332, -9.5368], [8.2814, 5.9876, -0.1371], [10.9696, 4.2562, -6.2177], [7.6433, 6.0417, -3.1556], [11.5613, 4.3205, -3.1955], [8.5447, 5.9764, -6.4714], [10.6796, 4.2814, 0.1066], [7.3948, 5.9789, 3.1973], [11.8424, 4.2971, -9.537], [8.309, 9.4313, -0.0819], [10.9416, 7.7089, -6.2293], [7.6536, 9.4419, -3.1357], [11.6044, 7.7123, -3.2001], [8.5402, 9.4212, -6.4986], [10.6975, 7.7122, 0.1381], [7.4091, 9.4282, 3.1989], [11.3528, 7.6675, 3.1422], [14.6238, 5.9685, -0.1548], [4.6282, 4.2554, -6.196], [13.9865, 5.9612, -3.1448], [5.269, 4.1627, -3.2006], [14.886, 5.9597, -6.425], [4.3486, 4.2954, 0.106], [13.7367, 5.9499, 3.2085], [5.5117, 4.2728, -9.5161], [14.6285, 9.4137, -0.1272], [17.2752, 7.6779, -6.2053], [13.9726, 9.4114, -3.1461], [5.2692, 7.7237, -3.2018], [14.8594, 9.4022, -6.4805], [17.0253, 7.6809, 0.1151], [13.7272, 9.3491, 3.1884], [5.0267, 7.6777, 3.1433]]}}}, {"form": 2, "energy, eV": {"r²SCAN": 0.18, "PBEsol": 0.2, "RPBE": 0.15}, "in r²SCAN": {"parts": [{"part": "Al vacancy", "site's multiplicity and symmetry": "2, m"}], "its vibrations' entropy over form 1's, with thermal expansion, in k": 0.4, "its share of these defects at 300 °C": 0.04}}, {"form": 3, "energy, eV": {"r²SCAN": 0.58, "PBEsol": 0.69, "RPBE": 0.55}, "in r²SCAN": {"parts": [{"part": "Al vacancy", "site's multiplicity and symmetry": "2, m"}], "other atoms far off any site, with that distance": [["Al", 1.81]]}}, {"form": 4, "energy, eV": {"r²SCAN": 0.68, "PBEsol": 0.77, "RPBE": 0.62}, "in r²SCAN": {"parts": [{"part": "Al vacancy", "site's multiplicity and symmetry": "2, m"}], "other atoms far off any site, with that distance": [["Al", 1.79]]}}], "hops, with energies likewise": [{"hop": 1, "from form": 2, "to form": 3, "moves": ["Al goes 1.76 Å, from Al's site to off the sites"], "saddle, eV": {"r²SCAN": 0.69, "PBEsol": 0.75, "RPBE": 0.62}, "r²SCAN Vineyard prefactor from form 1, THz": 1.4}, {"hop": 2, "from form": 1, "to form": 4, "moves": ["Al goes 1.73 Å, from Al's site to off the sites"], "saddle, eV": {"r²SCAN": 0.7, "PBEsol": 0.76, "RPBE": 0.63}, "r²SCAN Vineyard prefactor from form 1, THz": 4.6}, {"hop": 3, "from form": 1, "to form": 1, "moves": ["Al goes 2.63 Å, from Al's site to Al's site"], "saddle, eV": {"r²SCAN": 0.75, "PBEsol": 0.73, "RPBE": 0.65}, "r²SCAN Vineyard prefactor from form 1, THz": 46.0}, {"hop": 4, "from form": 2, "to form": 2, "moves": ["Al goes 2.7 Å, from Al's site to Al's site"], "saddle, eV": {"r²SCAN": 0.87, "PBEsol": 0.9, "RPBE": 0.76}, "r²SCAN Vineyard prefactor from form 1, THz": 3.7}, {"hop": 5, "from form": 1, "to form": 2, "moves": ["Al goes 3.46 Å, from Al's site to Al's site"], "saddle, eV": {"r²SCAN": 0.89, "PBEsol": 0.96, "RPBE": 0.82}, "r²SCAN Vineyard prefactor from form 1, THz": 7.4}, {"hop": 6, "from form": 1, "to form": 2, "moves": ["Al goes 3.82 Å, from Al's site to Al's site"], "saddle, eV": {"r²SCAN": 0.93, "PBEsol": 1.04, "RPBE": 0.85}, "r²SCAN Vineyard prefactor from form 1, THz": 1.1}], "directions": {"across (100)": {"note": "In r²SCAN the lowest routes run no nearer than 44° to this direction, and count by their component. To go straight that way takes a higher hop.", "the hops in one period of r²SCAN's route, each in some orientation and sense": [5, 4, 5, 3], "limiting hop": {"r²SCAN": 5, "PBEsol": 5, "RPBE": 5}, "migration barrier, eV": {"r²SCAN": 0.89, "PBEsol": 0.96, "RPBE": 0.82, "spread": "0.14 eV, or 16% of their mean size"}, "activation energy, with its formation, eV": {"r²SCAN": 1.68, "PBEsol": 1.87, "RPBE": 1.49, "spread": "0.38 eV, or 23% of their mean size"}, "r²SCAN migration volume": 4.8, "rates": {"r²SCAN unstable mode, i THz": 1.5, "r²SCAN Vineyard prefactor from form 1, in the fixed cell, THz": 7.4, "prefactor with thermal expansion, as used, THz": 46.0, "log10 of the passages over one such saddle each way, per second, over the number of defects in the lowest form": {"100 °C": {"r²SCAN": 1.6, "PBEsol": 0.7, "RPBE": 2.6, "spread": 1.9}, "300 °C": {"r²SCAN": 5.8, "PBEsol": 5.2, "RPBE": 6.5, "spread": 1.3}, "400 °C": {"r²SCAN": 7.0, "PBEsol": 6.5, "RPBE": 7.6, "spread": 1.1}}}, "log10 of the defect's own diffusion coefficient at 300 °C, in cm²/s": {"r²SCAN": -8.9, "PBEsol": -9.5, "RPBE": -8.2}, "limiting saddle, in r²SCAN": {"moving atoms": [{"element": "Al", "off the straight line": 0.45, "neighbours": {"Au": "2 at 2.47, 1 at 2.64, 1 at 2.81, 2 at 2.96", "Al": "2 at 2.70"}, "Bader charge": 1.83, "Bader volume": 8.0}], "structure": {"elements, in order": "Al47Au48", "positions": [[5.8562, 2.5462, -1.1395], [15.3567, 1.5043, -4.5621], [2.8602, 0.897, -1.9374], [6.1035, 2.6069, -7.4963], [13.5942, 0.832, -11.5474], [3.9859, 2.5848, -10.6415], [3.1622, 0.8555, -8.4279], [12.1249, 2.5665, -1.0543], [7.0181, 0.8669, -5.2165], [10.0078, 2.5278, -4.3024], [9.2142, 0.8424, -2.0466], [12.4822, 2.4648, -7.4616], [7.2822, 0.8527, -11.5564], [10.2666, 2.5724, -10.6524], [9.4704, 0.8675, -8.3923], [12.2231, 5.9618, -1.1725], [7.0112, 4.2912, -5.1816], [10.0117, 5.9905, -4.3075], [9.2022, 4.2848, -2.0632], [12.4788, 5.9541, -7.412], [6.7724, 4.2808, 1.1264], [9.7435, 5.9743, 2.0682], [9.4653, 4.282, -8.3755], [12.1841, 9.3733, -1.1318], [7.0083, 7.7015, -5.1962], [10.0012, 9.3907, -4.2765], [9.2278, 7.7258, -1.9914], [11.9499, 9.4277, 5.165], [6.7804, 7.7494, 1.1054], [9.8731, 9.3059, 2.0663], [8.9635, 7.7329, 4.2993], [5.8714, 5.9886, -1.1726], [13.4102, 4.0815, -5.1769], [16.4099, 5.9308, -4.2755], [2.9613, 4.2134, -2.102], [6.1264, 6.0152, -7.4873], [13.0665, 4.3367, 1.1519], [16.0921, 6.0306, 2.0098], [3.2133, 4.3457, -8.425], [5.9321, 9.5389, -1.0322], [13.3605, 7.6772, -5.1963], [16.3147, 9.3994, -4.2955], [15.5408, 7.6746, -2.0745], [5.6867, 9.4191, 5.1526], [13.1198, 7.6615, 1.1449], [16.0947, 9.4324, 2.0087], [15.322, 7.709, 4.3017], [1.9453, 2.6024, -0.0404], [4.6302, 0.891, -6.2551], [13.8447, 2.6196, -2.9546], [5.1431, 1.0201, -3.2699], [2.2497, 2.6481, -6.7051], [4.3743, 0.8285, 0.151], [14.2329, 2.6079, -9.5658], [5.5321, 0.8425, -9.537], [8.284, 2.5724, -0.1231], [10.8682, 0.879, -6.2361], [7.6349, 2.5414, -3.1623], [11.5858, 0.8327, -3.195], [8.5075, 2.6015, -6.4643], [10.6771, 0.7973, 0.1018], [7.8864, 2.5735, -9.501], [11.8459, 0.842, -9.5573], [8.2753, 5.9865, -0.1147], [10.9689, 4.2155, -6.2212], [7.6463, 6.0358, -3.1495], [11.555, 4.2746, -3.198], [8.5413, 5.9905, -6.4577], [10.6606, 4.3202, 0.1306], [7.3987, 6.0146, 3.1878], [11.839, 4.2805, -9.4809], [8.3151, 9.4802, -0.048], [10.9456, 7.6999, -6.2227], [7.6361, 9.4079, -3.1299], [11.6043, 7.692, -3.1913], [8.5448, 9.3926, -6.4509], [10.707, 7.6364, 0.1369], [7.4291, 9.4818, 3.0882], [11.3811, 7.6435, 3.2091], [14.631, 5.9596, -0.1608], [4.6395, 4.3123, -6.2146], [13.9881, 5.9294, -3.1796], [5.271, 4.1761, -3.1969], [14.8811, 5.9462, -6.4079], [4.3653, 4.2969, 0.1085], [13.7375, 5.9945, 3.2133], [5.5425, 4.3296, -9.5512], [14.5896, 9.3806, -0.1319], [17.283, 7.7329, -6.232], [13.9658, 9.4097, -3.1485], [5.2643, 7.7384, -3.1545], [14.851, 9.3872, -6.4711], [17.0298, 7.7246, 0.0732], [13.7025, 9.4176, 3.1763], [5.033, 7.7387, 3.1248]]}}}, "along b": {"the hops in one period of r²SCAN's route, each in some orientation and sense": [1, 1], "limiting hop": {"r²SCAN": 1, "PBEsol": 3, "RPBE": 1}, "migration barrier, eV": {"r²SCAN": 0.69, "PBEsol": 0.73, "RPBE": 0.62, "spread": "0.11 eV, or 17% of their mean size"}, "form 1 isn't on this route, whose barrier from its own lowest form is, in eV": {"r²SCAN": 0.51, "PBEsol": 0.55, "RPBE": 0.47}, "activation energy, with its formation, eV": {"r²SCAN": 1.48, "PBEsol": 1.65, "RPBE": 1.29, "spread": "0.36 eV, or 24% of their mean size"}, "r²SCAN migration volume": 5.1, "rates": {"r²SCAN unstable mode, i THz": 3.3, "r²SCAN Vineyard prefactor from form 1, in the fixed cell, THz": 1.4, "prefactor with thermal expansion, as used, THz": 9.7, "prefactor in a method with another limiting hop or lowest form, from r²SCAN's vibrations of those, with thermal expansion, as used, THz": {"PBEsol": 100.0}, "log10 of the passages over one such saddle each way, per second, over the number of defects in the lowest form": {"100 °C": {"r²SCAN": 3.7, "PBEsol": 4.1, "RPBE": 4.6, "spread": 0.9}, "300 °C": {"r²SCAN": 6.9, "PBEsol": 7.6, "RPBE": 7.6, "spread": 0.7}, "400 °C": {"r²SCAN": 7.8, "PBEsol": 8.5, "RPBE": 8.4, "spread": 0.7}}}, "log10 of the defect's own diffusion coefficient at 300 °C, in cm²/s": {"r²SCAN": -7.7, "PBEsol": -7.9, "RPBE": -7.0}, "limiting saddle, in r²SCAN": {"moving atoms": [{"element": "Al", "off the straight line": 0.04, "neighbours": {"Au": "1 at 2.49, 1 at 2.52, 1 at 2.59, 1 at 2.64", "Al": "1 at 2.66"}, "Bader charge": 1.86, "Bader volume": 8.3}], "structure": {"elements, in order": "Al47Au48", "positions": [[13.3677, 0.8541, -5.214], [3.6794, 2.6156, -4.3163], [3.0655, 0.8599, -2.0137], [6.1282, 2.617, -7.4814], [13.6319, 0.8371, -11.5385], [3.9118, 2.5858, -10.6207], [3.0823, 0.8561, -8.399], [12.22, 2.5563, -1.1274], [7.0615, 0.8699, -5.2897], [9.9892, 2.5572, -4.2969], [9.2635, 0.8438, -2.0451], [12.4579, 2.574, -7.4762], [7.2571, 0.9374, -11.4086], [10.2392, 2.5764, -10.6531], [9.4597, 0.8616, -8.3913], [12.1959, 5.9848, -1.1581], [6.9891, 4.2284, -5.1527], [10.0046, 5.9644, -4.3023], [9.1964, 4.22, -2.0288], [12.4387, 6.0626, -7.4747], [6.7444, 4.1615, 1.0524], [9.7697, 5.9992, 2.0463], [9.5074, 4.3102, -8.389], [12.2227, 9.3577, -1.1463], [7.0304, 7.6788, -5.2031], [9.9913, 9.3918, -4.2986], [9.2265, 7.6738, -2.0539], [12.3376, 10.4874, 5.1151], [6.7823, 7.693, 1.1373], [9.7472, 9.365, 2.0207], [9.0086, 7.6983, 4.3196], [5.8606, 5.8901, -1.1103], [13.3568, 4.2781, -5.1985], [16.3343, 5.9541, -4.2971], [2.9261, 4.2488, -2.0196], [6.1245, 5.9988, -7.4861], [13.1238, 4.2889, 1.1314], [16.09, 5.9992, 2.0155], [3.1362, 4.2967, -8.4046], [5.8754, 9.4013, -1.147], [13.3211, 7.7454, -5.2678], [16.3654, 9.3922, -4.2667], [15.572, 7.6706, -2.0547], [5.6387, 9.3944, 5.2022], [13.0777, 7.7114, 1.1512], [16.1035, 9.4016, 2.0363], [15.3152, 7.7262, 4.3063], [1.9711, 2.5553, -0.1228], [4.6139, 0.857, -6.3067], [13.9999, 2.5196, -3.13], [5.2616, 0.8567, -3.4235], [2.2072, 2.5786, -6.4668], [4.3382, 0.8727, 0.2682], [14.2, 2.5886, -9.5002], [5.4867, 0.8475, -9.4523], [8.3176, 2.4843, -0.1273], [10.9451, 0.8534, -6.2353], [7.6084, 2.5203, -3.1138], [11.6083, 0.8576, -3.2049], [8.5566, 2.6025, -6.4602], [10.7415, 0.8396, 0.1363], [7.8817, 2.6227, -9.4551], [11.8387, 0.8757, -9.5356], [8.2785, 5.9507, -0.102], [10.9547, 4.2884, -6.2239], [7.6441, 5.9588, -3.1347], [11.5932, 4.2489, -3.1888], [8.5054, 5.9287, -6.4485], [10.7014, 4.2809, 0.1145], [7.4086, 5.9915, 3.1737], [11.847, 4.2816, -9.5395], [8.2885, 9.3938, -0.1314], [10.9148, 7.711, -6.1962], [7.6188, 9.3806, -3.1499], [11.601, 7.6796, -3.2072], [8.5432, 9.3853, -6.4809], [10.6761, 7.6862, 0.1058], [7.4293, 9.4495, 3.2197], [11.3462, 7.6919, 3.1716], [14.5959, 6.0284, -0.1285], [4.5959, 4.2905, -6.2461], [13.9769, 5.962, -3.1578], [5.268, 4.2799, -3.1527], [14.8583, 6.0038, -6.4631], [4.3409, 4.2325, 0.1472], [13.7254, 6.0107, 3.2], [5.5164, 4.312, -9.5385], [14.6345, 9.3801, -0.136], [17.2689, 7.6938, -6.2132], [13.9714, 9.38, -3.1668], [5.2703, 7.6529, -3.1795], [14.8991, 9.4436, -6.416], [17.0329, 7.6905, 0.1088], [13.7277, 9.4013, 3.1547], [5.0329, 7.6974, 3.1454]]}}}, "across (001)": {"note": "In r²SCAN the lowest routes run no nearer than 44° to this direction, and count by their component. To go straight that way takes a higher hop.", "the hops in one period of r²SCAN's route, each in some orientation and sense": [5, 4, 5, 3], "limiting hop": {"r²SCAN": 5, "PBEsol": 5, "RPBE": 5}, "energies and rates": "the same as across (100)", "log10 of the defect's own diffusion coefficient at 300 °C, in cm²/s": {"r²SCAN": -9.1, "PBEsol": -9.6, "RPBE": -8.3}}}, "for reference, copper's vacancy, calculated alike": {"migration barrier, eV": {"r²SCAN": 0.81, "PBEsol": 0.82, "RPBE": 0.69}, "activation energy, with its formation, eV": {"r²SCAN": 1.96, "PBEsol": 2.07, "RPBE": 1.68}}, "run_times": ["r²SCAN relaxation of the crystal, and its stresses in each functional, in our DFT code (8 atoms): 270 s on 16 vCPUs (AMD EPYC).", "r²SCAN relaxation in our DFT code (96 atoms): 34 s on 16 vCPUs (Intel Xeon).", "r²SCAN single point, with a search for lower electronic states, in our DFT code, 9 runs (95 to 96 atoms): 17 to 20 s each on one H100.", "PBEsol single point, with a search for lower electronic states, in our DFT code, 9 runs (95 to 96 atoms): 12 to 21 s each on one H100.", "RPBE single point, with a search for lower electronic states, in our DFT code, 10 runs (95 to 96 atoms): 13 to 20 s each on one H100.", "r²SCAN vibrations in our DFT code, 2 runs (96 atoms): 24 s each on one H100.", "search for forms and paths on a learned potential (95 atoms): 1,657 s on 16 vCPUs (Intel Xeon).", "r²SCAN single points on proposed structures in our DFT code, 3 runs (95 atoms): 13 to 14 s each on one H100.", "r²SCAN relaxation in our DFT code, 4 runs (95 atoms): 8 to 13 s each on one H100.", "r²SCAN climbing-image elastic band in our DFT code, 6 runs (95 atoms): 16 to 31 s each on one H100.", "r²SCAN single point, with a search for lower electronic states, in our DFT code, 2 runs (95 atoms): 206 to 870 s each on 16 vCPUs (AMD EPYC, Intel Xeon).", "PBEsol single point, with a search for lower electronic states, in our DFT code, 2 runs (95 atoms): 279 to 455 s each on 16 vCPUs (Intel Xeon).", "RPBE single point, with a search for lower electronic states, in our DFT code (95 atoms): 314 s on 16 vCPUs (AMD EPYC).", "r²SCAN vibrations, for some of the atoms, in our DFT code, 28 runs (95 atoms): 81 to 138 s each on one H100."]}